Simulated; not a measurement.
{"material": "P-1 Ca₂V₂O₇(001) on I-42m Ag₂ZnSnS₄(110)", "family": "junctions of semiconductors and insulators", "design": {"substrate": "Ag2ZnSnS4", "film": "Ca2V2O7", "fit": 1}, "method": "One abrupt interface between two stoichiometric slabs in vacuum, at 0 K, with the film strained to the substrate. Indices are on the axes of each space group's standard setting. Each crystal was relaxed beforehand in r²SCAN+rVV10 in VASP. The learned potential PET-MAD ranked its faces and endings, and with D3 chose the arrangement, and but for magnetic metals and some other magnets set the film's thinning and inner displacements and each slab's far face, which DFT holds as they are. r²SCAN+rVV10 in our DFT code (PAW, 480 eV, dipole correction) relaxed up to 6 Å on each side of the interface, and the same atoms of each slab alone, for up to three pairs of endings. The values are those of the pair with the highest work of separation less the cost of its two cuts, which is the potential's less what the bare slabs gain in DFT. Band edges are those of the unstrained bulk crystals in HSE06, plus any spin–orbit shift from r²SCAN in VASP, lined up by the atoms' potentials in each slab's middle, and followed to the interface along any field there.", "check_against_measurements": {"summary": "The valence offsets were compared with published measurements on 103 pairs, whatever face was measured, and the conduction offsets on 40, many of them derived from measured gaps. They were 0.91 and 0.93 eV off (root mean square). Half of the valence offsets were within 0.38 eV, but 19 missed by over 1 eV, and the worst by 3.9 eV. Sorted afterwards, those with a face that is said to be made neutral by a partly filled plane, or with a warning of a field, did no better than predicting no change, and those with a gap of over 6 eV were about 1.2 eV off. The work and the dipole are unchecked. About a fifth of the library was added after this comparison: most of its magnets, ordered alloys and semimetals, every crystal of over 24 atoms, and those with Pr, Nd or a noble gas.", "properties": {"valence offset": {"bar": "missed, with a mean error in a change of 0.92 eV, against a bar of 0.35 and 1.76 for predicting no change", "least_change_taken_as_resolved": "0.95 eV"}, "conduction offset": {"bar": "missed, with a mean error in a change of 0.70 eV, against a bar of 0.35 and 1.42 for predicting no change", "least_change_taken_as_resolved": "0.95 eV"}}}, "known_limit": "Our DFT code often warns that a k-mesh, which is shifted off Γ, lacks the crystal's symmetry. For 107 bulk crystals with that warning, the HSE06 gaps were within 0.1 eV of VASP's. Its effect on the slabs is untested.", "warnings": ["Nothing tests how far the two crystals would react in time, or whether this interface could be grown. Other faces, endings or oxygen contents can give very different values."], "caution": "Some of these results are doubtful; see the notes after them.", "substrate": {"formula": "Ag2ZnSnS4", "space_group": "I-42m", "lattice_lengths_A": [5.451, 5.451, 12.152], "face": "(110)", "cells_in_the_ending": 1, "outer_planes_before_relaxing": "AgS, ZnSnS₂ at 2.0 Å (the cut goes through a plane of Ag₂S₂, and leaves it partly filled, with AgS)", "on_the_relaxed_bare_face": "each element's outermost atom lies at a depth of 0.0 Å for S, 0.9 Å for Ag, 2.0 Å for Sn and 2.6 Å for Zn", "hse06_gap_eV": 1.32, "r2scan_rvv10_gap_without_spin_orbit_coupling_eV": 0.64, "spin_orbit_coupling_included": true, "bare_ionisation_energy_eV": 6.53, "bare_electron_affinity_eV": 5.2}, "film": {"formula": "Ca2V2O7", "space_group": "P-1", "lattice_lengths_A": [6.649, 6.915, 6.995], "face": "(001)", "cells_in_the_ending": 1, "outer_planes_before_relaxing": "O, O₂ at 1.3 Å, V at 1.8 Å, CaVO at 2.4 Å (the cut goes through a plane of VO₂, and leaves it partly filled, with O)", "on_the_relaxed_bare_face": "each element's outermost atom lies at a depth of 0.0 Å for O, 1.1 Å for V and 2.0 Å for Ca", "note": "The lattice lengths are the unstrained crystal's, and the bare levels the strained film's.", "hse06_gap_eV": 4.51, "r2scan_rvv10_gap_without_spin_orbit_coupling_eV": 3.19, "spin_orbit_coupling_included": false, "bare_ionisation_energy_eV": 9.28, "bare_electron_affinity_eV": 4.77}, "fit": "2 cells of Ca₂V₂O₇(001) on 2 of Ag₂ZnSnS₄(110), with [010] along [1-11], in 93.7 Å² and 228 atoms; the film is strained by +4.9% and −2.2% in the plane and −0.4% along its normal", "values": {"valence_offset_eV": -3.06, "conduction_offset_eV": 0.12, "work_of_separation_J_per_m2": 0.48, "shortest_distance_across_A": 2.0, "interface_dipole_eV": -0.31, "alignment": "between types I and II, as the two conduction edges are nearly level"}, "standard_errors": {"work_of_separation_J_per_m2": 0.02, "valence_offset_eV": 0.21, "conduction_offset_eV": 0.21, "interface_dipole_eV": 0.59}, "definitions": {"valence_offset_eV": "The film's valence edge less the substrate's.", "conduction_offset_eV": "The film's conduction edge less the substrate's.", "work_of_separation_J_per_m2": "The energy to part the interface into two relaxed slabs, with the film still strained.", "shortest_distance_across_A": "The shortest distance between an atom of the substrate and one of the film.", "interface_dipole_eV": "How far joining raises the film's levels against the substrate's, from where a common vacuum level puts them.", "standard_errors": "Rough allowances for tied endings, a field in a slab, charge in r²SCAN's bands or a semimetal's gap on the k-mesh. They aren't statistical, and leave out the method's own error."}, "search": ["the learned potential PET-MAD, with D3's dispersion, relaxed 32 placings of 2 pairs of endings, and has a work of separation of 0.50 J/m² for this one", "Ag₂ZnSnS₄ ends, before relaxing and in one cell of its face, in AgS, ZnSnS₂ at 2.0 Å (the cut goes through a plane of Ag₂S₂, and leaves it partly filled, with AgS)", "Ca₂V₂O₇ ends, before relaxing and in one cell of its face, in O, O₂ at 1.3 Å, V at 1.8 Å, CaVO at 2.4 Å (the cut goes through a plane of VO₂, and leaves it partly filled, with O)"], "other_endings": ["in the same DFT with Ca₂V₂O₇ ending in O, CaO₂ at 0.5 Å, CaVO at 1.1 Å, VO at 1.8 Å, which ranks 0.01 J/m² behind: valence offset −2.65 eV, conduction offset +0.53 eV, dipole −1.49 eV and work of separation 0.44 J/m², with a bare ionisation energy of 7.69 eV for Ca₂V₂O₇ and O–Zn nearest across (its joined cell's furthest atom, of Ag, moved 2.46 Å; less sure, for a rearranged joined cell)", "another pair of endings ties with the first, in this ranking or in the potential's alone, so its values could have come first"], "bonding": "shortest distance across 2.00 Å (O–Zn, the film's atom first); contacts within 1.17 times their covalent radii and 0.7 Å of both atoms' shortest: O–Zn 1.1 per nm² at 2.00 Å, O–Ag 2.1 per nm² at 2.25–2.46 Å, Ca–S 2.1 per nm² at 2.92–2.96 Å", "structure": {"cell_A": [[7.195, 0.0, 0.0], [1.063, 13.019, 0.0], [0.0, 0.0, 56.0]], "symbols": "S Ag Zn Sn S S S Ag Ag S Zn Sn S S S Ag Ag S Zn Sn S S S Ag Ag S Zn Sn S S S Ag Ag S Zn Sn S S S Ag Ag S Zn Sn S S Ag S S Ag Zn Sn S S S Ag Ag S Zn Sn S S S Ag Ag S Zn Sn S S S Ag Ag S Zn Sn S S S Ag Ag S Zn Sn S S S Ag Ag S Zn Sn S S Ag S O O O V V Ca O O Ca O O O O Ca O O Ca V V O O O O O O V V Ca O O Ca O O O O Ca O Ca O V V O O O O O O V V Ca O O Ca O O O O Ca O O Ca V V O O O O O O V V Ca O O Ca O O O O Ca O O Ca V V O O O O O O V V Ca O O Ca O O O O Ca O Ca O V V O O O O O O V V Ca O O Ca O O O O Ca O O Ca V V O O O", "substrate_atoms": 96, "positions_from_the_learned_potential_A": [[5.09, 5.61, 6.62], [7.24, 5.73, 7.48], [1.78, 3.29, 9.24], [4.25, 6.49, 8.61], [1.97, 5.53, 8.8], [7.07, 2.4, 8.47], [3.32, 2.48, 10.69], [5.86, 3.27, 10.5], [7.66, 6.43, 10.67], [5.25, 5.74, 10.73], [4.13, 6.51, 12.62], [2.06, 3.25, 12.62], [7.02, 2.34, 12.62], [1.94, 5.67, 12.62], [5.31, 5.76, 14.5], [0.53, 6.51, 14.55], [5.66, 3.25, 14.55], [3.25, 2.51, 14.59], [2.06, 3.25, 16.47], [4.13, 6.51, 16.47], [1.89, 5.59, 16.47], [7.07, 2.42, 16.47], [3.25, 2.51, 18.35], [5.66, 3.25, 18.4], [0.53, 6.51, 18.4], [5.31, 5.76, 18.45], [4.13, 6.51, 20.33], [2.06, 3.25, 20.33], [7.02, 2.34, 20.33], [1.94, 5.67, 20.33], [5.31, 5.76, 22.21], [0.53, 6.51, 22.25], [5.66, 3.25, 22.25], [3.25, 2.51, 22.3], [2.06, 3.25, 24.18], [4.13, 6.51, 24.18], [1.89, 5.59, 24.18], [7.07, 2.42, 24.18], [3.33, 2.42, 25.91], [5.71, 3.24, 26.12], [0.76, 6.63, 26.25], [5.51, 5.82, 26.1], [8.04, 12.85, 28.17], [2.27, 3.1, 28.01], [7.22, 2.21, 28.0], [2.47, 5.57, 27.85], [5.55, 4.27, 28.71], [3.91, 2.75, 29.69], [2.02, 12.12, 6.62], [4.17, 12.24, 7.48], [5.91, 9.8, 9.24], [1.18, 13.0, 8.61], [6.1, 12.04, 8.8], [4.0, 8.91, 8.47], [7.45, 8.99, 10.69], [2.79, 9.78, 10.5], [4.59, 12.94, 10.67], [2.18, 12.24, 10.73], [1.06, 13.02, 12.62], [6.19, 9.76, 12.62], [3.95, 8.84, 12.62], [6.07, 12.18, 12.62], [2.24, 12.27, 14.5], [4.66, 13.02, 14.55], [2.6, 9.76, 14.55], [7.37, 9.01, 14.59], [6.19, 9.76, 16.47], [1.06, 13.02, 16.47], [6.02, 12.1, 16.47], [4.01, 8.93, 16.47], [7.37, 9.01, 18.35], [2.6, 9.76, 18.4], [4.66, 13.02, 18.4], [2.24, 12.27, 18.45], [1.06, 13.02, 20.33], [6.19, 9.76, 20.33], [3.95, 8.84, 20.33], [6.07, 12.18, 20.33], [2.24, 12.27, 22.21], [4.66, 13.02, 22.25], [2.6, 9.76, 22.25], [7.37, 9.01, 22.3], [6.19, 9.76, 24.18], [1.06, 13.02, 24.18], [6.02, 12.1, 24.18], [4.01, 8.93, 24.18], [7.17, 9.06, 26.11], [2.33, 9.86, 25.76], [4.66, 12.92, 26.24], [2.15, 12.31, 26.21], [4.44, 6.89, 27.96], [5.73, 9.78, 27.97], [3.48, 8.99, 27.83], [5.79, 12.15, 28.35], [1.07, 7.06, 29.1], [6.06, 7.91, 29.52], [6.72, 1.77, 49.38], [5.62, 4.39, 48.79], [4.04, 6.78, 48.15], [6.6, 2.9, 48.25], [4.9, 5.45, 47.6], [3.16, 2.35, 47.3], [1.02, 3.35, 47.72], [5.59, 2.3, 47.01], [1.38, 5.43, 46.91], [3.66, 4.58, 46.73], [6.15, 5.88, 46.53], [1.14, 0.82, 45.56], [3.54, 2.05, 45.0], [5.86, 1.17, 45.01], [1.62, 4.39, 44.88], [6.26, 3.34, 44.42], [4.06, 4.32, 44.44], [2.18, 1.26, 44.28], [0.4, 4.09, 43.79], [6.76, 5.75, 43.69], [3.31, 6.41, 43.46], [1.31, 2.33, 43.22], [5.46, 1.29, 42.45], [4.0, 3.73, 42.21], [0.61, 4.43, 42.0], [6.91, 6.07, 41.87], [4.61, 2.37, 41.38], [3.25, 5.81, 41.18], [1.04, 6.84, 41.19], [5.7, 5.69, 40.79], [0.96, 2.5, 40.75], [3.27, 1.58, 40.6], [5.69, 2.86, 40.17], [1.25, 4.27, 39.24], [3.67, 5.55, 38.82], [5.98, 4.63, 38.66], [1.24, 1.44, 38.62], [3.69, 1.32, 38.24], [6.43, 6.8, 38.22], [2.33, 4.76, 38.03], [7.23, 1.06, 37.54], [6.34, 2.7, 37.42], [2.95, 3.41, 37.21], [1.48, 5.84, 36.97], [5.64, 4.8, 36.2], [3.64, 0.73, 35.94], [0.21, 1.4, 35.73], [6.53, 3.05, 35.63], [4.83, 5.89, 35.1], [2.87, 2.84, 35.05], [0.67, 3.8, 34.93], [5.29, 2.68, 34.58], [1.14, 5.98, 34.49], [3.47, 5.11, 34.34], [5.92, 6.39, 33.88], [0.7, 1.1, 32.96], [3.13, 2.51, 32.82], [5.4, 1.66, 32.55], [1.28, 4.95, 32.36], [5.86, 3.81, 32.0], [3.65, 4.68, 32.01], [1.96, 1.58, 31.94], [7.4, 4.16, 31.34], [3.3, 6.79, 31.17], [1.04, 2.64, 30.83], [7.18, 5.09, 29.98], [7.25, 8.28, 49.38], [6.15, 10.9, 48.79], [3.51, 0.27, 48.15], [7.13, 9.41, 48.25], [5.43, 11.96, 47.6], [3.69, 8.86, 47.3], [1.55, 9.86, 47.72], [6.12, 8.81, 47.01], [1.91, 11.94, 46.91], [4.19, 11.09, 46.73], [6.68, 12.39, 46.53], [1.67, 7.33, 45.56], [4.07, 8.56, 45.0], [6.4, 7.68, 45.01], [2.15, 10.9, 44.88], [6.79, 9.85, 44.42], [4.59, 10.83, 44.44], [2.71, 7.77, 44.28], [0.93, 10.6, 43.79], [7.29, 12.26, 43.69], [3.84, 12.92, 43.46], [1.84, 8.84, 43.22], [6.0, 7.8, 42.45], [4.53, 10.23, 42.21], [1.14, 10.94, 42.0], [7.44, 12.58, 41.87], [5.14, 8.88, 41.38], [3.78, 12.32, 41.18], [0.51, 0.33, 41.19], [6.23, 12.2, 40.79], [1.49, 9.01, 40.75], [3.8, 8.09, 40.6], [6.22, 9.37, 40.17], [1.78, 10.78, 39.24], [4.2, 12.06, 38.82], [6.52, 11.14, 38.66], [1.77, 7.95, 38.62], [4.22, 7.83, 38.24], [5.9, 0.29, 38.22], [2.87, 11.27, 38.03], [7.76, 7.57, 37.54], [6.87, 9.21, 37.42], [3.48, 9.91, 37.21], [2.01, 12.35, 36.97], [6.17, 11.31, 36.2], [4.2, 7.26, 35.91], [0.7, 7.9, 35.72], [7.08, 9.55, 35.62], [5.26, 12.36, 35.16], [3.41, 9.27, 34.95], [1.23, 10.29, 34.98], [5.88, 9.31, 34.48], [1.63, 12.44, 34.52], [3.9, 11.55, 34.49], [6.22, 12.72, 33.78], [1.55, 7.85, 33.03], [4.03, 9.03, 32.55], [6.33, 8.28, 32.47], [2.08, 11.28, 32.37], [6.71, 10.51, 31.57], [4.57, 11.32, 32.23], [2.7, 8.19, 31.83], [1.14, 10.8, 31.08], [2.85, 0.29, 31.4], [1.85, 9.19, 30.62], [1.32, 11.9, 29.81]], "relaxed_positions_A": [[5.09, 5.61, 6.62], [7.24, 5.73, 7.48], [1.78, 3.29, 9.24], [4.25, 6.49, 8.61], [1.97, 5.53, 8.8], [7.07, 2.4, 8.47], [3.32, 2.48, 10.69], [5.86, 3.27, 10.5], [7.66, 6.43, 10.67], [5.25, 5.74, 10.73], [4.13, 6.51, 12.62], [2.06, 3.25, 12.62], [7.02, 2.34, 12.62], [1.94, 5.67, 12.62], [5.31, 5.76, 14.5], [0.53, 6.51, 14.55], [5.66, 3.25, 14.55], [3.25, 2.51, 14.59], [2.06, 3.25, 16.47], [4.13, 6.51, 16.47], [1.89, 5.59, 16.47], [7.07, 2.42, 16.47], [3.25, 2.51, 18.35], [5.66, 3.25, 18.4], [0.53, 6.51, 18.4], [5.31, 5.76, 18.45], [4.13, 6.51, 20.33], [2.06, 3.25, 20.33], [7.02, 2.34, 20.33], [1.94, 5.67, 20.33], [5.31, 5.76, 22.21], [0.53, 6.51, 22.25], [5.66, 3.25, 22.25], [3.25, 2.51, 22.3], [2.06, 3.25, 24.18], [4.13, 6.51, 24.18], [1.89, 5.59, 24.18], [7.07, 2.42, 24.18], [3.33, 2.42, 25.94], [5.74, 3.16, 26.13], [0.77, 6.62, 26.2], [5.49, 5.81, 26.14], [8.02, 12.83, 28.12], [2.27, 3.09, 28.03], [7.2, 2.2, 28.08], [2.44, 5.56, 27.92], [5.47, 4.37, 28.58], [3.94, 2.76, 29.71], [2.02, 12.12, 6.62], [4.17, 12.24, 7.48], [5.91, 9.8, 9.24], [1.18, 13.0, 8.61], [6.1, 12.04, 8.8], [4.0, 8.91, 8.47], [7.45, 8.99, 10.69], [2.79, 9.78, 10.5], [4.59, 12.94, 10.67], [2.18, 12.24, 10.73], [1.06, 13.02, 12.62], [6.19, 9.76, 12.62], [3.95, 8.84, 12.62], [6.07, 12.18, 12.62], [2.24, 12.27, 14.5], [4.66, 13.02, 14.55], [2.6, 9.76, 14.55], [7.37, 9.01, 14.59], [6.19, 9.76, 16.47], [1.06, 13.02, 16.47], [6.02, 12.1, 16.47], [4.01, 8.93, 16.47], [7.37, 9.01, 18.35], [2.6, 9.76, 18.4], [4.66, 13.02, 18.4], [2.24, 12.27, 18.45], [1.06, 13.02, 20.33], [6.19, 9.76, 20.33], [3.95, 8.84, 20.33], [6.07, 12.18, 20.33], [2.24, 12.27, 22.21], [4.66, 13.02, 22.25], [2.6, 9.76, 22.25], [7.37, 9.01, 22.3], [6.19, 9.76, 24.18], [1.06, 13.02, 24.18], [6.02, 12.1, 24.18], [4.01, 8.93, 24.18], [7.15, 9.06, 26.13], [2.32, 9.86, 25.73], [4.7, 12.91, 26.23], [2.16, 12.31, 26.21], [4.39, 6.92, 27.95], [5.68, 9.8, 27.94], [3.41, 9.01, 27.86], [5.77, 12.16, 28.39], [0.95, 7.06, 29.01], [6.01, 7.97, 29.56], [6.72, 1.76, 49.38], [5.62, 4.38, 48.79], [4.04, 6.77, 48.15], [6.6, 2.89, 48.25], [4.9, 5.45, 47.59], [3.17, 2.34, 47.3], [1.02, 3.34, 47.72], [5.59, 2.29, 47.01], [1.38, 5.42, 46.91], [3.66, 4.57, 46.73], [6.15, 5.87, 46.52], [1.14, 0.81, 45.55], [3.54, 2.04, 45.0], [5.87, 1.16, 45.01], [1.62, 4.38, 44.88], [6.26, 3.33, 44.42], [4.06, 4.31, 44.44], [2.18, 1.25, 44.28], [0.4, 4.08, 43.79], [6.76, 5.74, 43.69], [3.31, 6.4, 43.46], [1.31, 2.32, 43.22], [5.47, 1.28, 42.45], [4.0, 3.72, 42.21], [0.61, 4.42, 41.99], [6.91, 6.06, 41.87], [4.61, 2.36, 41.38], [3.26, 5.8, 41.18], [1.04, 6.83, 41.18], [5.7, 5.68, 40.79], [0.96, 2.49, 40.75], [3.27, 1.57, 40.59], [5.69, 2.85, 40.17], [1.25, 4.26, 39.24], [3.67, 5.55, 38.82], [5.99, 4.62, 38.66], [1.24, 1.43, 38.62], [3.69, 1.32, 38.23], [6.44, 6.79, 38.22], [2.34, 4.75, 38.03], [7.23, 1.05, 37.54], [6.34, 2.69, 37.42], [2.95, 3.4, 37.21], [1.48, 5.83, 36.96], [5.64, 4.79, 36.19], [3.64, 0.72, 35.95], [0.23, 1.38, 35.74], [6.55, 3.04, 35.62], [4.83, 5.9, 35.09], [2.89, 2.83, 35.04], [0.69, 3.78, 34.93], [5.32, 2.65, 34.59], [1.15, 5.97, 34.45], [3.49, 5.1, 34.33], [5.93, 6.42, 33.91], [0.71, 1.14, 32.98], [3.15, 2.51, 32.83], [5.41, 1.67, 32.49], [1.27, 5.02, 32.34], [5.85, 3.83, 32.07], [3.62, 4.67, 31.94], [1.96, 1.61, 31.94], [7.37, 4.19, 31.35], [3.36, 6.81, 31.22], [1.03, 2.68, 30.85], [7.07, 5.09, 30.0], [7.25, 8.27, 49.38], [6.15, 10.89, 48.79], [3.51, 0.26, 48.15], [7.13, 9.4, 48.25], [5.43, 11.95, 47.59], [3.7, 8.85, 47.3], [1.56, 9.85, 47.72], [6.13, 8.8, 47.01], [1.91, 11.93, 46.91], [4.19, 11.08, 46.73], [6.68, 12.38, 46.52], [1.68, 7.32, 45.55], [4.07, 8.55, 45.0], [6.4, 7.67, 45.01], [2.16, 10.89, 44.88], [6.79, 9.84, 44.42], [4.6, 10.82, 44.44], [2.71, 7.76, 44.28], [0.94, 10.59, 43.79], [7.29, 12.25, 43.69], [3.84, 12.91, 43.46], [1.84, 8.83, 43.22], [6.0, 7.79, 42.45], [4.53, 10.23, 42.21], [1.14, 10.93, 41.99], [7.44, 12.57, 41.87], [5.14, 8.87, 41.38], [3.79, 12.31, 41.18], [0.51, 0.32, 41.18], [6.24, 12.19, 40.79], [1.49, 9.0, 40.75], [3.81, 8.08, 40.59], [6.22, 9.36, 40.17], [1.78, 10.77, 39.24], [4.2, 12.05, 38.82], [6.52, 11.13, 38.66], [1.77, 7.94, 38.62], [4.22, 7.82, 38.23], [5.9, 0.28, 38.22], [2.87, 11.26, 38.03], [7.76, 7.56, 37.54], [6.87, 9.2, 37.42], [3.48, 9.91, 37.21], [2.02, 12.34, 36.96], [6.17, 11.3, 36.19], [4.2, 7.25, 35.93], [0.73, 7.89, 35.73], [7.09, 9.55, 35.62], [5.27, 12.36, 35.15], [3.4, 9.25, 34.91], [1.25, 10.29, 34.99], [5.9, 9.29, 34.49], [1.63, 12.44, 34.46], [3.92, 11.54, 34.47], [6.24, 12.75, 33.79], [1.63, 7.88, 33.11], [4.07, 9.07, 32.56], [6.36, 8.29, 32.44], [2.09, 11.31, 32.37], [6.73, 10.53, 31.62], [4.56, 11.33, 32.18], [2.74, 8.2, 31.86], [1.14, 10.8, 31.09], [2.83, 0.3, 31.39], [1.85, 9.17, 30.67], [1.31, 11.87, 29.81]], "largest_force_eV_per_A": 0.02}, "notes_on_the_results": {"warnings": ["Ag₂ZnSnS₄'s bare levels, and so the dipole, are those of its partly filled plane, and may be far from a real surface's. So may the line-up, where the crystals hardly bond.", "Ca₂V₂O₇'s bare levels, and so the dipole, are those of its partly filled plane, and may be far from a real surface's. So may the line-up, where the crystals hardly bond.", "The joined cell has rearranged, moving an atom of Ag in Ag₂ZnSnS₄ by 3.3 Å, and another search could end elsewhere."]}, "run_times": ["structure search with the learned potential PET-MAD and D3 (228 atoms): 740 s on 16 vCPUs (AMD EPYC).", "r²SCAN+rVV10 potentials and edges of a bulk crystal in our DFT code, 2 runs (8 to 22 atoms): 5 to 8 s each on 16 vCPUs (AMD EPYC).", "HSE06 band edges of a bulk crystal in our DFT code (8 atoms): 12 s on 16 vCPUs (AMD EPYC).", "HSE06 band edges of a bulk crystal in our DFT code (22 atoms): 12 s on 60 vCPUs (AMD EPYC).", "r²SCAN+rVV10 relaxation of a slab in our DFT code, 5 runs (96 to 228 atoms): 58 to 2,343 s each on 16 vCPUs (AMD EPYC, Intel Xeon).", "r²SCAN+rVV10 single point of a slab in our DFT code, 5 runs (96 to 228 atoms): 100 to 798 s each on 16 vCPUs (AMD EPYC, Intel Xeon)."]}